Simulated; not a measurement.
{"formula": "YZnIn", "space_group": "P6_3mc", "property": "Bader charges", "method": {"name": "r²SCAN, with Bader's analysis of the density", "program": "our DFT code", "known_error": "In our tests on over 100 crystals, our DFT code's and VASP's mean charges of an element differed by 0.01 e in the median, and by about 0.3 e at most, in perchlorates, where our DFT code's match a calculation with all the electrons."}, "notes": ["A Bader charge is not an oxidation state: in a salt it's usually smaller, and in an alloy it also counts how the atoms share the space.", "Our own script averages the atoms' charges, and gives any maximum of the density on a bond between two like atoms of a non-metal or metalloid to those atoms.", "Electrons between the atoms, as in an electride, count as an atom's unless the density has a maximum there."], "structure": {"cell": {"a": 4.618, "c": 7.343}, "sites": [["Y", "2a", 0, 0, 0], ["Zn", "2b", "1/3", "2/3", 0.1923], ["In", "2b", "1/3", "2/3", 0.776]], "relaxed_in": "r²SCAN", "starting_structure": "a guess, made by putting other elements into another crystal's structure, and relaxing or resizing it with learned potentials"}, "values": {"mean_charges_e": {"Y": 1.57, "Zn": -0.66, "In": -0.91}, "mean_basin_volumes_Å3": {"Y": 17.2, "Zn": 21.5, "In": 29.1}}, "ground_state": {"method": "r²SCAN", "program": "our DFT code", "energy_above_hull_meV_per_atom": 0, "magnetic_order": "none"}, "run_times": {"this_property": ["Our DFT code, r²SCAN single point with Bader charges (6 atoms, 847 k-points): 17 s on 4 vCPUs (AMD EPYC)."]}}